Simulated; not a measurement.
{"film": "amorphous In–Ga–Zn oxide (In:Ga:Zn = 5:1:3)", "defect": "an oxygen vacancy", "series": "Oxygen vacancies in amorphous In–Ga–Zn oxide (In:Ga:Zn = 5:1:3), from site to site", "method": "Plane-wave PAW DFT in our DFT code, at the one k-point (¼, ¼, ¼) and at the film's own fixed lattice. r²SCAN found the structures, with the middle of a smooth cutoff at 330 eV in the searches and then at 540 eV. HSE06, DD-PBE0 and HISS are single points at those structures, at 510 eV. DD-PBE0 has 1/ε∞ = 0.255 of exact exchange, by the film's calculated ε∞, and HISS is a double range-separated hybrid. An even number of electrons was relaxed without spin, and then tested for a lower magnetic state in r²SCAN, but in the hybrids only at saddles with a narrow gap. \"HSE06, relaxed\" is no single point, but has each structure converged again in HSE06. At each charge DFT relaxed starting structures about the site, and for a full shell that stayed there a learned potential proposed more. The lowest form at the site was taken, which needn't be the lowest in the cell. Where hops were searched, it then settled, step by step, into any lower minimum that it reaches with its electrons kept, either over less than 0.2 eV or, if that minimum is no hop away, by a way no higher than its lowest hop. Values are for the settled form unless they say otherwise. A vacancy lies at that O site of the perfect film which is left over when all O are matched to those by the least movement, so it can move while trapped electrons stay on some of the same metals. An ionised one often settles at another site, and its main level then includes that move. Annealing, which wasn't done, would let an ionised one find lower sites and the glass close up further about it, and so raise its levels. A hop moves an O or H by over 1.5 Å to another site, or changes what an H is bonded to. It keeps any trapped electrons at every minimum and saddle on its way, and in r²SCAN has a barrier back of at least 0.15 eV. Its barrier is r²SCAN's highest saddle over the start, with no zero-point energy or correction for images. Where it has several, those within 0.1 eV of that one were tested too, and some lower ones, as where its prefactor is large. Its rate adds the waiting time over any of them that lengthens the wait by a quarter or more in some method. An untested one may still be the slowest. A rate is along that one way, and counts no time in any minimum but the start. A hop's end may fall further. A single hop may be undone, so these aren't the activation energies of diffusion. Climbing-image nudged elastic bands (NEBs) ran towards the likeliest neighbouring minima. A saddle was sought at each hump, and any that converged was relaxed down both sides, until saddles, or NEBs with no hump, joined the two ends, or a few rounds had run. The lowest hops found are given, with each sort of end in turn. Rates are from harmonic transition-state theory with quantum modes and no thermal expansion, times Skodje and Truhlar's tunnelling factor for a parabolic barrier. A prefactor is one saddle's rate divided by exp(−barrier/kT), so it includes the zero-point energy, which the barrier leaves out. Every method's rate has r²SCAN's prefactor, in which any other mode within 15 cm⁻¹ of zero counts as 15. The modes are the whole cell's, at the lower cutoff. Structures and charges are r²SCAN's. In, Ga and Zn count as bonded to O within 2.65, 2.35 and 2.5 Å, and to H within 2.45, 2.2 and 2.25. A bond to O is broken or made if it passes that by 0.15 Å on both sides. Coordinates are in Å from the O, the vacant site, the H or the middle of two H.", "film's_making": "The film is modelled by 6 cubic, periodic and stoichiometric cells of 168 atoms, with no surface and no hydrogen of their own. A learned potential cooled each from a melt, at 10 K/ps from 1,900 to 700 K, at no pressure. 2 more of this film's cells were dropped for beginning to crystallise. r²SCAN relaxed the cells to zero pressure, though a cube keeps a shear stress of about 1 GPa, and aged them: it put a vacancy (neutral, and +2) or a proton at each O, or a hydride beside each metal atom, relaxed, undid that and relaxed again, and kept any form that was over 0.04 eV lower with no O–O or metal–metal bond. A wider search can still find lower ones. A sputtered or ALD film isn't made so, and its structure may differ.", "known_errors": "At 34 sites r²SCAN's search was repeated with twice the effort and another seed. Of their 50 lowest barriers, 37 stayed within 0.05 eV. The rest moved by a median of 24%, and three several-fold, mostly as the defect began in another form. At the full cutoff and with opposite finite differences, 12 hops' r²SCAN prefactors moved by 0.08 of a decade (root mean square; 20%), but the harmonic approximation itself wasn't tested. Converged again in cells eight times as large, in r²SCAN at the lower cutoff, 61 barriers moved by 0.10 eV (root mean square; 12% of their mean), and most where the defect rearranges the film widely. Nine more had saddles whose filled level lay over r²SCAN's conduction edge or within 0.3 eV of it, and at least four of those ionised. Even with their electrons kept at the defect, the nine fell by 25% on average (17% in HSE06 at those structures), and two by over 75%. At the same structures, 31 r²SCAN barriers differed in VASP by 0.05 eV (root mean square; 6%). Against the RPA at the same structures, 36 barriers of defects with H were on average 12% lower in r²SCAN, and 7 to 8% in HSE06 and DD-PBE0, while HISS's scattered by 12%. For 24 of bare vacancies, the root mean square difference was 5% in HSE06 and DD-PBE0, 10% in r²SCAN and 14% in HISS. ", "lab_check": "We found no measured barrier or rate that is known to be this defect's, so these values are unchecked. Models of films' anneals and transistors' drift that were built on like calculations have missed their tests against measurements.", "cell": {"atoms": "In40 Ga8 Zn24 O96", "side_Å": 12.89, "film's_density_g/cm³": 6.31}, "site": "cell 6, site 130 (In3Zn), an O that was chosen at random, apart from its cell's others", "charges": [{"charge": "+2", "start": {"vacant_O_site_in_the_perfect_film,_which_isn't_the_chosen_one": {"its_metals_(and_how_many_O_each_has)": "Zn at 1.96 Å (4 O), Zn at 2.04 Å (5 O), Zn at 2.10 Å (4 O), In at 2.11 Å (6 O)", "Bader_charge_e": -1.28, "electron's_potential_energy_over_the_mean_at_O_eV": 0.04}}, "search": "20 relaxations at neighbouring places, 34 NEBs and 31 saddles", "hops": [{"hop": "the vacancy moves", "saddles_on_the_way": 2, "film's_change": {"furthest_move": "O by 1.94 Å", "move_over_0.5_Å": "5 O and 2 Zn", "bonds_broken": "2 In–O and 2 Zn–O", "bonds_made": "5 In–O and 1 Zn–O"}, "saddle": {"its_unstable_mode_moves_most": "O", "moving_O's_metals": "Zn at 1.98 Å (3 O), In at 2.11 Å (6 O), In at 2.23 Å (6 O)", "atoms_within_3.5_Å_of_the_moving_O_xyz": "O 0.00 0.00 0.00; Zn 0.28 -1.90 0.49; In 1.36 1.47 0.67; In -1.88 -0.68 -0.98; Zn -1.49 1.59 1.33; O 1.79 1.62 -1.41; O -1.55 -2.32 0.36; In 0.62 0.46 -2.71; O -2.73 0.57 0.42; O -1.43 0.99 -2.49; O 2.10 -0.19 2.21; O 2.07 -2.27 0.07; O -0.16 3.02 0.64", "imaginary_wavenumber_cm⁻¹": 120}, "end": {"metals_about_the_emptied_site": "In2Zn2"}, "end_over_the_start_eV": {"r²SCAN": 0.48, "HSE06": 0.64, "DD-PBE0": 0.65, "HISS": 0.79, "HSE06, relaxed": 0.65}, "barrier_eV": {"r²SCAN": 0.67, "HSE06": 0.82, "DD-PBE0": 0.83, "HISS": 0.99, "HSE06, relaxed": 0.83}, "barrier's_range_across_methods": {"eV": 0.31, "percent_of_their_mean": 38}, "repeats": [{"method": "Exact exchange with RPA correlation in our DFT code, on r²SCAN's orbitals, with a screening cutoff of 200 eV and at the same k-point and structures. The program warns of so coarse a mesh, but in one InGaZnO₄ cell a 2×2×2 one moved a level and two barriers by under 0.01 eV (about 1% of a barrier).", "barrier_eV": 0.83}], "zero-point_change_eV": -0.06, "rates": {"100 °C": {"prefactor_THz": 120.0, "log10_of_the_rate_per_second": {"r²SCAN": 5.0, "HSE06": 2.9, "DD-PBE0": 2.9, "HISS": 0.8, "HSE06, relaxed": 2.8}, "range_in_decades": 4.2}, "250 °C": {"prefactor_THz": 99.0, "log10_of_the_rate_per_second": {"r²SCAN": 7.5, "HSE06": 6.1, "DD-PBE0": 6.0, "HISS": 4.5, "HSE06, relaxed": 6.0}, "range_in_decades": 3.0}, "400 °C": {"prefactor_THz": 92.0, "log10_of_the_rate_per_second": {"r²SCAN": 8.9, "HSE06": 7.8, "DD-PBE0": 7.8, "HISS": 6.6, "HSE06, relaxed": 7.7}, "range_in_decades": 2.4}}}, {"hop": "the vacancy moves", "saddles_on_the_way": 1, "film's_change": {"furthest_move": "O by 2.43 Å", "move_over_0.5_Å": "2 O and 1 Zn", "bonds_broken": "1 In–O", "bonds_made": "1 In–O and 1 Zn–O"}, "saddle": {"its_unstable_mode_moves_most": "O", "moving_O's_metals": "Zn at 1.83 Å (3 O), In at 2.02 Å (5 O), Zn at 2.07 Å (5 O)", "atoms_within_3.5_Å_of_the_moving_O_xyz": "O 0.00 0.00 0.00; Zn 0.98 0.45 1.49; In -1.67 1.03 -0.48; Zn 0.73 -0.80 -1.77; O -1.07 -0.06 -2.40; O -0.16 -2.39 -1.18; O 2.67 -0.21 1.09; In -1.22 -2.71 0.51; O -2.17 1.80 1.38; In 0.99 2.22 -2.00; O 0.55 2.08 2.31; O 2.12 0.46 -2.35; O 0.26 -2.58 2.13; O -1.10 2.65 -1.79; Zn 3.31 -0.08 -0.77", "imaginary_wavenumber_cm⁻¹": 135}, "end": {"metals_about_the_emptied_site": "In2Zn"}, "end_over_the_start_eV": {"r²SCAN": 0.54, "HSE06": 0.5, "DD-PBE0": 0.5, "HISS": 0.43, "HSE06, relaxed": 0.51}, "barrier_eV": {"r²SCAN": 1.06, "HSE06": 0.99, "DD-PBE0": 0.99, "HISS": 0.89, "HSE06, relaxed": 0.99}, "barrier's_range_across_methods": {"eV": 0.17, "percent_of_their_mean": 17}, "zero-point_change_eV": 0.03, "rates": {"100 °C": {"prefactor_THz": 3.9, "log10_of_the_rate_per_second": {"r²SCAN": -1.7, "HSE06": -0.8, "DD-PBE0": -0.8, "HISS": 0.5, "HSE06, relaxed": -0.8}, "range_in_decades": 2.2}, "250 °C": {"prefactor_THz": 4.9, "log10_of_the_rate_per_second": {"r²SCAN": 2.5, "HSE06": 3.1, "DD-PBE0": 3.1, "HISS": 4.1, "HSE06, relaxed": 3.1}, "range_in_decades": 1.6}, "400 °C": {"prefactor_THz": 5.4, "log10_of_the_rate_per_second": {"r²SCAN": 4.8, "HSE06": 5.3, "DD-PBE0": 5.3, "HISS": 6.0, "HSE06, relaxed": 5.3}, "range_in_decades": 1.2}}}, {"hop": "the vacancy moves", "saddles_on_the_way": 2, "at_the_highest": "a rearrangement on the way", "film's_change": {"furthest_move": "O by 3.08 Å", "move_over_0.5_Å": "4 O and 1 Zn", "bonds_broken": "3 In–O and 4 Zn–O", "bonds_made": "5 In–O and 4 Zn–O"}, "saddle": {"its_unstable_mode_moves_most": "O", "moving_O's_metals": "Zn at 2.04 Å (4 O), In at 2.12 Å (5 O), In at 2.38 Å (6 O), Zn at 2.44 Å (5 O), In at 2.49 Å (6 O)", "atoms_within_3.5_Å_of_the_moving_O_xyz": "O 0.00 0.00 0.00; Zn -0.49 -1.64 -1.12; In 2.07 0.42 0.00; In -1.54 1.64 0.77; Zn -0.40 1.29 -2.03; In -0.29 -1.30 2.10; O -2.80 -0.05 0.17; O -0.62 -2.69 0.49; O 1.44 1.83 -1.58; O -0.97 0.83 2.60; O 2.80 -1.50 0.04; O -2.15 2.00 -1.36; O -0.15 -0.14 -3.32; O 2.31 2.10 1.19", "imaginary_wavenumber_cm⁻¹": 66}, "end": {"metals_about_the_emptied_site": "In3Zn"}, "end_over_the_start_eV": {"r²SCAN": 0.48, "HSE06": 0.6, "DD-PBE0": 0.6, "HISS": 0.74, "HSE06, relaxed": 0.58}, "barrier_eV": {"r²SCAN": 1.09, "HSE06": 1.2, "DD-PBE0": 1.22, "HISS": 1.41}, "barrier's_range_across_methods": {"eV": 0.32, "percent_of_their_mean": 26}, "zero-point_change_eV": -0.06, "other_saddles_that_slow_it": [{"over_r²SCAN's_highest_eV": {"r²SCAN": -0.02, "HSE06": -0.06, "DD-PBE0": -0.07, "HISS": -0.12}, "imaginary_wavenumber_cm⁻¹": 84, "zero-point_change_eV": -0.04, "prefactor_THz": {"100 °C": 280.0, "250 °C": 260.0, "400 °C": 250.0}}], "rates": {"100 °C": {"prefactor_THz": 340.0, "log10_of_the_rate_per_second": {"r²SCAN": -0.5, "HSE06": -1.8, "DD-PBE0": -2.0, "HISS": -4.5}, "range_in_decades": 4.1}, "250 °C": {"prefactor_THz": 290.0, "log10_of_the_rate_per_second": {"r²SCAN": 3.7, "HSE06": 2.7, "DD-PBE0": 2.6, "HISS": 0.8}, "range_in_decades": 2.9}, "400 °C": {"prefactor_THz": 270.0, "log10_of_the_rate_per_second": {"r²SCAN": 6.0, "HSE06": 5.3, "DD-PBE0": 5.2, "HISS": 3.8}, "range_in_decades": 2.2}}, "notes": ["At the saddle, a run in relaxed HSE06 failed.", "Its rates count the other saddle given too, while the barrier and the prefactor beside them are those of r²SCAN's highest alone. A height over it is from single points at both saddles, as the search left them, with spin tested only at a narrow gap."]}]}], "note_on_the_runs": "A run of rough relaxations has up to four, with the time of all and the steps of the longest.", "run_times": ["rough r²SCAN relaxations of a search, in our DFT code, 7 runs (167 atoms): 203 to 434 s each on 8 vCPUs (AMD EPYC).", "rough r²SCAN bands, with their saddles and descents, in our DFT code, 34 runs (167 atoms): 131 to 1,145 s each on 8 vCPUs (AMD EPYC).", "r²SCAN saddle search and single point, in our DFT code, 3 runs (167 atoms): 261 to 312 s each on 8 vCPUs (AMD EPYC).", "single points in HSE06, DD-PBE0, HISS, with the search for lower states, in our DFT code, 6 runs (167 atoms): 37 to 57 s each on one H200.", "HSE06 saddle search and single point, in our DFT code, 2 runs (167 atoms): 28 to 35 s each on one H200.", "r²SCAN relaxation and single point, in our DFT code, 4 runs (167 atoms): 235 to 965 s each on 8 vCPUs (AMD EPYC, Intel Xeon).", "HSE06 relaxation and single point, in our DFT code, 3 runs (167 atoms): 20 to 28 s each on one H200.", "the whole cell's rough r²SCAN force constants, by finite differences, in our DFT code, 4 runs (167 atoms): 168 to 214 s each on one H200.", "single point with r²SCAN, then the RPA, in our DFT code, 2 runs (167 atoms): 86 to 88 s each on one H200.", "rough r²SCAN relaxations of a search, in our DFT code, 4 runs (167 atoms): 376 to 590 s each on 4 vCPUs (AMD EPYC).", "rough r²SCAN bands, with their saddles and descents, in our DFT code, 11 runs (167 atoms): 310 to 4,448 s each on 4 vCPUs (AMD EPYC, Intel Xeon).", "the whole cell's rough r²SCAN force constants, by finite differences, in our DFT code (167 atoms): 198 s on one H100.", "single points in r²SCAN, HSE06, DD-PBE0, HISS, with the search for lower states, in our DFT code, 2 runs (167 atoms): 55 to 62 s each on one H100."]}